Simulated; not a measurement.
{"material": "P2₁/m Pt₆Si₅(001) on I-42m Zr₃GeO₈(101)", "family": "metals on semiconductors and insulators", "design": {"substrate": "Zr3GeO8", "film": "Pt6Si5", "fit": 1}, "method": "One abrupt interface between two stoichiometric slabs in vacuum, at 0 K, with the film strained to the substrate. Indices are on the axes of each space group's standard setting. Each crystal was relaxed beforehand in r²SCAN+rVV10 in VASP. The learned potential PET-MAD ranked its faces and endings, and with D3 chose the arrangement, and but for magnetic metals and some other magnets set the film's thinning and inner displacements and each slab's far face, which DFT holds as they are. r²SCAN+rVV10 in our DFT code (PAW, 480 eV, dipole correction) relaxed up to 6 Å on each side of the interface, and the same atoms of each slab alone, for up to three pairs of endings. The values are those of the pair with the highest work of separation less the cost of its two cuts, which is the potential's less what the bare slabs gain in DFT. Band edges are those of the unstrained bulk crystals in HSE06, plus any spin–orbit shift from r²SCAN in VASP, lined up by the atoms' potentials in each slab's middle, and followed to the interface along any field there.", "check_against_measurements": {"summary": "The barriers were compared with published measurements on 249 pairs, whatever face was measured and with a pair's two barriers related by its measured gap, and were 0.45 eV off for electrons and 0.53 for holes (root mean square), with the largest misses on wide gaps. Their differences between two substrates under one metal beat predicting none, though for electrons only narrowly without the gaps of over 5 eV, but those between two metals on one substrate didn't: they were 0.44 eV off against 0.38, though 70% of those measured at 0.2 eV or more had the right sign. The works were compared with those of 62 pairs, mostly from liquid drops on ceramics or glass and then raised by 28% (the median by which the solid metals' calculated surface energies exceed their liquids' measured surface tensions), and were 0.76 J/m² too high on average, most of all on nitrides, SiC and diamond, and their differences were worse than predicting none (1.04 against 0.54 J/m²). The dipole is unchecked. Where two metals' barriers were calculated to differ by 0.65 eV or more, the measured difference was typically a third of that, so a ranking of metals is the calculation's, and may not hold in real contacts. The 25 electron barriers that were calculated at 0.6 eV or less, with 1.5 eV or more for holes, were 0.5 eV too low on average. About a fifth of the library was added after this comparison: most of its magnets, ordered alloys and semimetals, every crystal of over 24 atoms, and those with Pr, Nd or a noble gas. Eleven electron barriers with those metals, seven of them Cr's, were then 0.77 eV off, or 0.43 without Cr on BN, which was 2.2 eV too low. Three more were stopped unfinished.", "properties": {"electron barrier": {"bar": "missed, with an error in a change of substrate of 0.63 eV, against a bar of 0.40 and 1.31 for predicting no change", "least_change_taken_as_resolved": "0.65 eV"}, "hole barrier": {"bar": "missed, with an error in a change of substrate of 0.80 eV, against a bar of 0.40 and 1.71 for predicting no change", "least_change_taken_as_resolved": "0.8 eV"}}, "failed": {"a barrier's change between two metals on one substrate": "an error of 0.44 eV, against a bar of 0.40 and 0.38 for predicting no change", "work of separation": "an error in a change of 1.04 J/m², against a bar of 0.45 and 0.54 for predicting no change"}}, "known_limit": "Against measurements of liquid metals on crystals with a gap, this method's works of separation did worse than predicting no change. They are those of ideal, clean faces, and can be many times the measured ones, above all on diamond, SiC and nitrides. Our DFT code often warns that a k-mesh, which is shifted off Γ, lacks the crystal's symmetry. For 107 bulk crystals with that warning, the HSE06 gaps were within 0.1 eV of VASP's. Its effect on the slabs is untested.", "warnings": ["Nothing tests how far the two crystals would react in time, or whether this interface could be grown. Other faces, endings or oxygen contents can give very different values."], "caution": "Some of these results are doubtful; see the notes after them.", "substrate": {"formula": "Zr3GeO8", "space_group": "I-42m", "lattice_lengths_A": [5.009, 5.009, 10.454], "face": "(101)", "cells_in_the_ending": 1, "outer_planes_before_relaxing": "O, ZrO at 0.6 Å, ZrO at 1.5 Å, O at 1.8 Å (the cut goes through a plane of O₂, and leaves it partly filled, with O)", "on_the_relaxed_bare_face": "each element's outermost atom lies at a depth of 0.0 Å for O, 0.7 Å for Zr and 3.9 Å for Ge", "hse06_gap_eV": 5.72, "r2scan_rvv10_gap_without_spin_orbit_coupling_eV": 4.58, "spin_orbit_coupling_included": true, "bare_ionisation_energy_eV": 7.4, "bare_electron_affinity_eV": 1.69}, "film": {"formula": "Pt6Si5", "space_group": "P2_1/m", "lattice_lengths_A": [6.174, 3.518, 15.455], "face": "(001)", "cells_in_the_ending": 1, "outer_planes_before_relaxing": "Si, PtSi at 0.8 Å, Pt₂ at 2.5 Å", "on_the_relaxed_bare_face": "each element's outermost atom lies at a depth of 0.0 Å for Si and 0.7 Å for Pt", "note": "The lattice lengths are the unstrained crystal's, and the bare levels the strained film's.", "bare_work_function_eV": 5.12}, "fit": "4 cells of Pt₆Si₅(001) on 3 of Zr₃GeO₈(101), with [100] along [11-1], in 87.1 Å² and 232 atoms; the film is strained by +2.6% and −2.3% in the plane and +0.1% along its normal", "values": {"electron_barrier_eV": 1.55, "hole_barrier_eV": 4.17, "work_of_separation_J_per_m2": 1.9, "shortest_distance_across_A": 1.66, "interface_dipole_eV": 1.88}, "standard_errors": {}, "definitions": {"electron_barrier_eV": "The substrate's conduction edge less the Fermi level.", "hole_barrier_eV": "The Fermi level less the substrate's valence edge.", "work_of_separation_J_per_m2": "The energy to part the interface into two relaxed slabs, with the film still strained.", "shortest_distance_across_A": "The shortest distance between an atom of the substrate and one of the film.", "interface_dipole_eV": "How far joining raises the film's levels against the substrate's, from where a common vacuum level puts them."}, "search": ["the learned potential PET-MAD, with D3's dispersion, relaxed 126 placings of 9 pairs of endings, and has a work of separation of 2.04 J/m² for this one", "Zr₃GeO₈ ends, before relaxing and in one cell of its face, in O, ZrO at 0.6 Å, ZrO at 1.5 Å, O at 1.8 Å (the cut goes through a plane of O₂, and leaves it partly filled, with O)", "Pt₆Si₅ ends, before relaxing and in one cell of its face, in Si, PtSi at 0.8 Å, Pt₂ at 2.5 Å"], "other_endings": ["in the same DFT with Zr₃GeO₈ ending in ZrO, O₂ at 0.8 Å, Ge at 1.4 Å, O₂ at 2.0 Å and Pt₆Si₅ ending in Pt, PtSi at 0.4 Å, Si at 1.7 Å, PtSi at 2.6 Å, which ranks 0.21 J/m² behind: electron barrier 2.24 eV, hole barrier 3.48 eV, dipole +1.34 eV and work of separation 1.35 J/m², with a bare ionisation energy of 7.28 eV for Zr₃GeO₈, a bare work function of 5.14 eV for Pt₆Si₅ and Si–O nearest across (its joined cell's furthest atom, of Si, moved 0.72 Å)", "in the same DFT with Zr₃GeO₈ ending in ZrO, O at 0.3 Å, ZrO at 1.2 Å, O₂ at 1.8 Å and Pt₆Si₅ ending in Pt, PtSi at 0.4 Å, Si at 1.7 Å, PtSi at 2.6 Å, which ranks 0.28 J/m² behind: electron barrier 1.85 eV, hole barrier 3.86 eV, dipole +1.56 eV and work of separation 1.28 J/m², with a bare ionisation energy of 7.44 eV for Zr₃GeO₈, a bare work function of 5.14 eV for Pt₆Si₅ and Si–O nearest across (its joined cell's furthest atom, of O, moved 0.77 Å)"], "bonding": "shortest distance across 1.66 Å (Si–O, the film's atom first); contacts within 1.17 times their covalent radii and 0.7 Å of both atoms' shortest: Si–O 4.6 per nm² at 1.66–1.72 Å, Pt–Zr 2.3 per nm² at 2.74–2.75 Å, Si–Zr 4.6 per nm² at 2.81–3.31 Å", "structure": {"cell_A": [[-2.504, 5.796, 0.0], [-12.522, -5.796, 0.0], [0.0, 0.0, 48.0]], "symbols": "O Ge O O Zr O O Zr O O Zr O O Ge O O Zr O O Zr O O Zr O O Ge O O Zr O O Zr O O Zr O O Ge O O Zr O O Zr O O Zr O O Ge O O Zr O O Zr O O Zr O O Ge O O Zr O O Zr O O Zr O O Ge O O Zr O O Zr O O Zr O O Ge O O Zr O O Zr O O Zr O O Ge O O Zr O O Zr O O Zr O O Ge O O Zr O O Zr O O Zr O O Ge O O Zr O O Zr O O Zr O O Ge O O Zr O O Zr O O Zr O Pt Si Pt Pt Si Pt Si Pt Si Pt Pt Si Si Pt Pt Si Si Pt Pt Si Pt Si Pt Si Pt Pt Si Pt Si Pt Si Pt Pt Si Si Pt Pt Si Si Pt Pt Si Pt Si Pt Si Pt Pt Si Pt Si Pt Si Pt Pt Si Si Pt Pt Si Si Pt Pt Si Pt Si Pt Si Pt Pt Si Pt Si Pt Si Pt Pt Si Si Pt Pt Si Si Pt Pt Si Pt Si", "substrate_atoms": 144, "positions_from_the_learned_potential_A": [[-8.96, 2.66, 7.4], [-5.45, -2.1, 8.34], [-0.92, -0.42, 8.53], [-8.43, 0.33, 8.61], [-4.92, 1.47, 8.94], [-6.35, 3.43, 8.96], [-3.89, 3.19, 9.91], [-2.52, -0.63, 10.07], [-6.5, 1.21, 10.37], [-8.97, 0.8, 11.04], [-7.46, 2.69, 11.34], [-5.96, 4.0, 11.69], [-3.56, 4.85, 11.89], [-5.02, 0.37, 12.4], [-6.08, 1.69, 12.97], [-8.5, 2.54, 13.06], [-5.01, 3.82, 13.54], [-8.95, 0.0, 13.78], [-1.52, -0.46, 14.5], [-7.51, 1.47, 14.67], [-6.53, 3.39, 14.84], [-3.94, 2.93, 15.56], [-5.01, -0.89, 15.8], [-8.5, 0.39, 16.28], [-6.08, 1.24, 16.37], [-5.01, 2.55, 16.93], [-6.08, 3.86, 17.49], [-3.49, 4.7, 17.58], [-7.51, 0.19, 18.06], [-8.95, 2.17, 18.3], [-6.53, 1.71, 19.02], [-5.01, -2.16, 19.19], [-4.02, -0.24, 19.36], [-3.89, 5.11, 20.13], [-4.94, 1.32, 20.28], [-8.5, 2.54, 20.85], [-5.96, 3.36, 20.76], [-2.5, -1.13, 21.46], [-8.65, 0.2, 21.97], [-5.99, 0.95, 22.02], [-7.5, 2.16, 22.61], [-3.92, 4.36, 22.91], [-6.51, 3.8, 23.21], [-10.1, 0.02, 23.72], [-8.98, 1.71, 24.04], [-6.29, 1.43, 24.44], [-5.23, 3.13, 24.64], [-3.11, -0.56, 25.19], [-3.95, 2.66, 7.4], [-2.95, 3.69, 8.34], [-10.94, -0.42, 8.53], [-3.42, 0.33, 8.61], [-12.43, -4.33, 8.94], [-13.86, -2.37, 8.96], [-11.41, -2.61, 9.91], [-12.54, -0.63, 10.07], [-1.49, 1.21, 10.37], [-3.96, 0.8, 11.04], [-2.45, 2.69, 11.34], [-13.47, -1.79, 11.69], [-11.07, -0.94, 11.89], [-12.54, -5.42, 12.4], [-1.07, 1.69, 12.97], [-3.49, 2.54, 13.06], [-12.52, -1.97, 13.54], [-3.94, 0.0, 13.78], [-11.54, -0.46, 14.5], [-2.5, 1.47, 14.67], [-1.52, 3.39, 14.84], [-11.45, -2.86, 15.56], [-2.5, 4.91, 15.8], [-3.49, 0.39, 16.28], [-1.07, 1.24, 16.37], [-12.52, -3.25, 16.93], [-13.59, -1.94, 17.49], [-11.0, -1.09, 17.58], [-2.5, 0.19, 18.06], [-3.94, 2.17, 18.3], [-1.52, 1.71, 19.02], [-2.5, 3.63, 19.19], [-14.04, -0.24, 19.36], [-11.4, -0.61, 20.17], [-12.54, -4.55, 20.23], [-3.42, 2.56, 20.85], [-13.66, -2.26, 21.02], [-12.54, -0.99, 21.46], [-3.58, 0.18, 21.97], [-1.02, 1.14, 22.01], [-2.39, 2.58, 22.68], [-11.56, -1.48, 22.88], [-14.09, -1.58, 23.86], [-4.88, -0.04, 23.64], [-3.87, 1.86, 23.9], [-1.22, 1.78, 24.35], [-12.49, -2.47, 24.83], [-11.11, -0.69, 25.4], [-11.46, -3.13, 7.4], [-10.46, -2.1, 8.34], [-5.93, -0.42, 8.53], [-13.44, 0.33, 8.61], [-9.93, 1.47, 8.94], [-8.85, -2.37, 8.96], [-6.4, -2.61, 9.91], [-7.53, -0.63, 10.07], [-11.5, 1.21, 10.37], [-11.47, -5.0, 11.04], [-9.96, -3.1, 11.34], [-8.46, -1.79, 11.69], [-6.06, -0.94, 11.89], [-10.03, 0.37, 12.4], [-11.09, 1.69, 12.97], [-11.0, -3.26, 13.06], [-7.51, -1.97, 13.54], [-13.96, 0.0, 13.78], [-6.53, -0.46, 14.5], [-10.02, -4.33, 14.67], [-9.03, -2.4, 14.84], [-6.44, -2.86, 15.56], [-10.02, -0.89, 15.8], [-13.51, 0.39, 16.28], [-11.09, 1.24, 16.37], [-7.51, -3.25, 16.93], [-8.58, -1.94, 17.49], [-5.99, -1.09, 17.58], [-12.52, 0.19, 18.06], [-11.45, -3.63, 18.3], [-9.03, -4.09, 19.02], [-10.02, -2.16, 19.19], [-9.03, -0.24, 19.36], [-6.48, -0.76, 20.05], [-9.99, 1.27, 20.29], [-11.09, -3.15, 20.76], [-8.63, -2.39, 20.93], [-7.52, -1.07, 21.42], [-13.59, 0.36, 21.97], [-11.04, 1.16, 22.28], [-10.08, -3.32, 22.45], [-6.57, -1.49, 22.87], [-9.14, -1.81, 23.61], [-12.57, -5.54, 23.6], [-11.25, -3.89, 23.99], [-8.72, -3.86, 25.4], [-7.48, -2.38, 24.64], [-5.53, -1.72, 25.14], [-11.41, 1.43, 40.6], [-12.32, -0.74, 40.58], [-11.41, -2.9, 40.18], [-10.54, -0.58, 38.63], [-9.62, -2.74, 38.59], [-13.03, 0.87, 38.3], [-12.29, -0.93, 36.93], [-10.05, -1.69, 36.12], [-10.87, -4.13, 36.13], [-12.34, -0.79, 34.54], [-9.22, -3.65, 34.47], [-10.15, -1.43, 33.63], [-12.96, 0.75, 32.79], [-12.07, -1.41, 31.77], [-9.49, -2.99, 31.79], [-11.05, 0.63, 30.78], [-11.39, -2.98, 29.95], [-12.01, -0.73, 28.94], [-9.22, -3.59, 29.1], [-10.53, -0.88, 26.99], [-11.6, -3.06, 27.39], [-9.27, -3.21, 26.81], [-8.28, 2.87, 40.6], [-9.19, 0.71, 40.58], [-8.28, -1.45, 40.18], [-7.41, 0.87, 38.63], [-6.49, -1.29, 38.59], [-9.9, 2.32, 38.3], [-9.16, 0.52, 36.93], [-6.92, -0.24, 36.12], [-7.74, -2.68, 36.13], [-9.21, 0.66, 34.54], [-6.09, -2.2, 34.47], [-7.02, 0.02, 33.63], [-9.83, 2.2, 32.79], [-8.9, 0.06, 31.75], [-6.37, -1.53, 31.84], [-7.92, 1.96, 30.56], [-8.33, -1.47, 29.85], [-9.39, 0.56, 28.9], [-6.13, -2.09, 29.19], [-7.62, 1.57, 27.6], [-8.09, -1.11, 27.1], [-5.75, -1.95, 26.78], [-5.15, 4.32, 40.6], [-6.06, 2.16, 40.58], [-5.15, -0.0, 40.18], [-4.28, 2.32, 38.63], [-3.36, 0.16, 38.59], [-6.77, 3.77, 38.3], [-6.03, 1.97, 36.93], [-3.79, 1.21, 36.12], [-4.61, -1.23, 36.13], [-6.08, 2.11, 34.54], [-2.96, -0.76, 34.47], [-3.89, 1.47, 33.63], [-6.7, 3.65, 32.79], [-5.84, 1.49, 31.84], [-3.23, -0.05, 31.78], [-4.84, 3.65, 30.87], [-5.14, 0.0, 30.0], [-5.88, 2.38, 29.17], [-2.98, -0.54, 29.03], [-4.3, 2.49, 27.24], [-5.44, 0.24, 27.59], [-3.23, 0.09, 26.7], [-14.54, -0.02, 40.6], [-2.93, 3.61, 40.58], [-2.02, 1.45, 40.18], [-13.67, -2.03, 38.63], [-12.75, -4.19, 38.59], [-3.64, 5.22, 38.3], [-2.9, 3.42, 36.93], [-13.19, -3.14, 36.12], [-1.48, 0.22, 36.13], [-2.95, 3.56, 34.54], [-12.35, -5.1, 34.47], [-13.28, -2.88, 33.63], [-3.57, 5.1, 32.79], [-2.65, 2.95, 31.83], [-12.62, -4.44, 31.77], [-14.16, -0.9, 30.75], [-2.0, 1.45, 29.93], [-3.16, 3.53, 29.12], [-12.3, -5.19, 29.12], [-13.88, -1.53, 27.68], [-1.8, 1.77, 27.45], [-12.36, -5.27, 26.64]], "relaxed_positions_A": [[-8.96, 2.66, 7.4], [-5.45, -2.1, 8.34], [-0.92, -0.42, 8.53], [-8.43, 0.33, 8.61], [-4.92, 1.47, 8.94], [-6.35, 3.43, 8.96], [-3.89, 3.19, 9.91], [-2.52, -0.63, 10.07], [-6.5, 1.21, 10.37], [-8.97, 0.8, 11.04], [-7.46, 2.69, 11.34], [-5.96, 4.0, 11.69], [-3.56, 4.85, 11.89], [-5.02, 0.37, 12.4], [-6.08, 1.69, 12.97], [-8.5, 2.54, 13.06], [-5.01, 3.82, 13.54], [-8.95, 0.0, 13.78], [-1.52, -0.46, 14.5], [-7.51, 1.47, 14.67], [-6.53, 3.39, 14.84], [-3.94, 2.93, 15.56], [-5.01, -0.89, 15.8], [-8.5, 0.39, 16.28], [-6.08, 1.24, 16.37], [-5.01, 2.55, 16.93], [-6.08, 3.86, 17.49], [-3.49, 4.7, 17.58], [-7.51, 0.19, 18.06], [-8.95, 2.17, 18.3], [-6.53, 1.71, 19.02], [-5.01, -2.16, 19.19], [-4.02, -0.24, 19.36], [-3.9, 5.11, 20.11], [-4.94, 1.33, 20.31], [-8.49, 2.53, 20.84], [-5.92, 3.36, 20.69], [-2.51, -1.13, 21.46], [-8.69, 0.18, 21.96], [-6.04, 0.92, 21.98], [-7.53, 2.12, 22.64], [-3.89, 4.37, 22.86], [-6.48, 3.77, 23.13], [-10.14, 0.01, 23.79], [-8.99, 1.67, 24.02], [-6.32, 1.41, 24.39], [-5.27, 3.1, 24.64], [-3.14, -0.56, 25.11], [-3.95, 2.66, 7.4], [-2.95, 3.69, 8.34], [-10.94, -0.42, 8.53], [-3.42, 0.33, 8.61], [-12.43, -4.33, 8.94], [-13.86, -2.37, 8.96], [-11.41, -2.61, 9.91], [-12.54, -0.63, 10.07], [-1.49, 1.21, 10.37], [-3.96, 0.8, 11.04], [-2.45, 2.69, 11.34], [-13.47, -1.79, 11.69], [-11.07, -0.94, 11.89], [-12.54, -5.42, 12.4], [-1.07, 1.69, 12.97], [-3.49, 2.54, 13.06], [-12.52, -1.97, 13.54], [-3.94, 0.0, 13.78], [-11.54, -0.46, 14.5], [-2.5, 1.47, 14.67], [-1.52, 3.39, 14.84], [-11.45, -2.86, 15.56], [-2.5, 4.91, 15.8], [-3.49, 0.39, 16.28], [-1.07, 1.24, 16.37], [-12.52, -3.25, 16.93], [-13.59, -1.94, 17.49], [-11.0, -1.09, 17.58], [-2.5, 0.19, 18.06], [-3.94, 2.17, 18.3], [-1.52, 1.71, 19.02], [-2.5, 3.63, 19.19], [-14.04, -0.24, 19.36], [-11.42, -0.62, 20.15], [-12.55, -4.54, 20.27], [-3.41, 2.56, 20.83], [-13.64, -2.26, 21.0], [-12.55, -0.97, 21.46], [-3.62, 0.16, 21.95], [-1.05, 1.14, 21.99], [-2.39, 2.62, 22.71], [-11.56, -1.46, 22.86], [-14.09, -1.55, 23.88], [-4.88, -0.06, 23.65], [-3.9, 1.88, 23.85], [-1.26, 1.81, 24.32], [-12.54, -2.48, 24.92], [-11.15, -0.74, 25.44], [-11.46, -3.13, 7.4], [-10.46, -2.1, 8.34], [-5.93, -0.42, 8.53], [-13.44, 0.33, 8.61], [-9.93, 1.47, 8.94], [-8.85, -2.37, 8.96], [-6.4, -2.61, 9.91], [-7.53, -0.63, 10.07], [-11.5, 1.21, 10.37], [-11.47, -5.0, 11.04], [-9.96, -3.1, 11.34], [-8.46, -1.79, 11.69], [-6.06, -0.94, 11.89], [-10.03, 0.37, 12.4], [-11.09, 1.69, 12.97], [-11.0, -3.26, 13.06], [-7.51, -1.97, 13.54], [-13.96, 0.0, 13.78], [-6.53, -0.46, 14.5], [-10.02, -4.33, 14.67], [-9.03, -2.4, 14.84], [-6.44, -2.86, 15.56], [-10.02, -0.89, 15.8], [-13.51, 0.39, 16.28], [-11.09, 1.24, 16.37], [-7.51, -3.25, 16.93], [-8.58, -1.94, 17.49], [-5.99, -1.09, 17.58], [-12.52, 0.19, 18.06], [-11.45, -3.63, 18.3], [-9.03, -4.09, 19.02], [-10.02, -2.16, 19.19], [-9.03, -0.24, 19.36], [-6.51, -0.79, 20.02], [-10.0, 1.27, 20.35], [-11.08, -3.15, 20.75], [-8.63, -2.39, 20.92], [-7.53, -1.06, 21.41], [-13.61, 0.36, 21.96], [-11.06, 1.17, 22.3], [-10.1, -3.3, 22.48], [-6.58, -1.51, 22.85], [-9.16, -1.8, 23.63], [-12.58, -5.53, 23.61], [-11.28, -3.87, 23.99], [-8.68, -3.92, 25.38], [-7.48, -2.4, 24.63], [-5.51, -1.79, 25.07], [-11.4, 1.37, 40.6], [-12.32, -0.79, 40.59], [-11.41, -2.95, 40.18], [-10.54, -0.63, 38.63], [-9.61, -2.79, 38.59], [-13.02, 0.82, 38.3], [-12.29, -0.98, 36.93], [-10.05, -1.74, 36.13], [-10.87, -4.18, 36.13], [-12.33, -0.84, 34.54], [-9.21, -3.71, 34.47], [-10.15, -1.48, 33.64], [-12.96, 0.7, 32.79], [-12.06, -1.47, 31.78], [-9.48, -3.04, 31.81], [-11.03, 0.55, 30.77], [-11.36, -3.06, 29.96], [-12.02, -0.83, 28.95], [-9.17, -3.64, 29.12], [-10.51, -0.95, 27.02], [-11.54, -3.15, 27.37], [-9.26, -3.27, 26.79], [-8.27, 2.82, 40.6], [-9.18, 0.66, 40.59], [-8.28, -1.5, 40.18], [-7.41, 0.82, 38.63], [-6.48, -1.34, 38.59], [-9.89, 2.27, 38.3], [-9.16, 0.47, 36.93], [-6.92, -0.29, 36.13], [-7.74, -2.73, 36.13], [-9.2, 0.61, 34.54], [-6.08, -2.26, 34.47], [-7.02, -0.03, 33.64], [-9.83, 2.15, 32.79], [-8.88, 0.02, 31.75], [-6.36, -1.58, 31.84], [-7.92, 1.93, 30.58], [-8.35, -1.51, 29.86], [-9.41, 0.5, 28.81], [-6.18, -2.17, 29.18], [-7.58, 1.53, 27.57], [-8.05, -1.2, 27.03], [-5.68, -2.02, 26.74], [-5.14, 4.27, 40.6], [-6.05, 2.11, 40.59], [-5.15, -0.05, 40.18], [-4.28, 2.27, 38.63], [-3.35, 0.11, 38.59], [-6.76, 3.72, 38.3], [-6.03, 1.92, 36.93], [-3.79, 1.16, 36.13], [-4.61, -1.28, 36.13], [-6.07, 2.06, 34.54], [-2.95, -0.81, 34.47], [-3.89, 1.41, 33.64], [-6.69, 3.6, 32.79], [-5.83, 1.42, 31.85], [-3.23, -0.1, 31.79], [-4.84, 3.6, 30.87], [-5.14, -0.07, 29.99], [-5.88, 2.29, 29.19], [-3.0, -0.61, 29.01], [-4.36, 2.5, 27.24], [-5.43, 0.14, 27.57], [-3.29, 0.11, 26.63], [-14.53, -0.08, 40.6], [-2.92, 3.56, 40.59], [-2.01, 1.4, 40.18], [-13.67, -2.08, 38.63], [-12.74, -4.24, 38.59], [-3.63, 5.17, 38.3], [-2.9, 3.37, 36.93], [-13.18, -3.19, 36.13], [-1.48, 0.17, 36.13], [-2.94, 3.51, 34.54], [-12.34, -5.15, 34.47], [-13.28, -2.93, 33.64], [-3.56, 5.05, 32.79], [-2.62, 2.9, 31.83], [-12.6, -4.49, 31.79], [-14.13, -0.97, 30.68], [-2.02, 1.37, 29.92], [-3.16, 3.47, 29.14], [-12.32, -5.21, 29.12], [-13.9, -1.6, 27.66], [-1.83, 1.73, 27.43], [-12.42, -5.32, 26.61]], "largest_force_eV_per_A": 0.049}, "notes_on_the_results": {"warnings": ["Zr₃GeO₈'s bare levels, and so the dipole, are those of its partly filled plane, and may be far from a real surface's. So may the line-up, where the crystals hardly bond.", "The joined cell has rearranged, moving an atom of O in Zr₃GeO₈ by 2.2 Å, and another search could end elsewhere."]}, "run_times": ["structure search with the learned potential PET-MAD and D3 (232 atoms): 1,501 s on 16 vCPUs (AMD EPYC).", "r²SCAN+rVV10 potentials and edges of a bulk crystal in our DFT code (12 atoms): 9 s on 16 vCPUs (Intel Xeon).", "HSE06 band edges of a bulk crystal in our DFT code (12 atoms): 13 s on 16 vCPUs (AMD EPYC).", "r²SCAN+rVV10 relaxation of a slab in our DFT code, 8 runs (88 to 232 atoms): 126 to 2,541 s each on 16 vCPUs (AMD EPYC, Intel Xeon).", "r²SCAN+rVV10 single point of a slab in our DFT code, 3 runs (232 atoms): 285 to 437 s each on 60 vCPUs (AMD EPYC, Intel Xeon).", "r²SCAN+rVV10 single point of a slab in our DFT code, 5 runs (88 to 144 atoms): 64 to 155 s each on 16 vCPUs (AMD EPYC)."]}